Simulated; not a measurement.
{"formula": "Rh4Sn3Te", "space_group": "Pm", "property": "plasma frequency and Fermi velocity", "method": {"name": "r²SCAN", "program": "The DFT code and BoltzTraP2 26.3.1", "known_error": "In our tests on 28 metals, its plasma frequencies missed the measured ones by 13% in the median and were mostly too high, most of all in the magnets Fe and FeSn, at 1.7 and 2.6 times the measured."}, "notes": ["BoltzTraP2 interpolated the bands from 364 irreducible k-points. The sums over the Fermi surface are at 300 K, without spin–orbit coupling. The plasma frequency is Drude's, unscreened. All electrons are taken to have one mean free path λ, which isn't calculated. Correlations that make electrons heavier are left out."], "structure": {"cell": {"a": 5.849, "b": 3.893, "c": 6.553, "beta": 90.08}, "sites": [["Rh", "1a", 0, 0, 0], ["Rh", "1a", 0.4935, 0, 0.0922], ["Rh", "1b", 0.0127, 0.5, 0.5851], ["Rh", "1b", 0.5066, 0.5, 0.495], ["Sn", "1a", 0.3087, 0, 0.7085], ["Sn", "1a", 0.7959, 0, 0.3884], ["Sn", "1b", 0.7023, 0.5, 0.8783], ["Te", "1b", 0.1999, 0.5, 0.2101]], "relaxed_in": "r²SCAN", "starting_structure": "a guess, made by putting other elements into another crystal's structure, and relaxing or resizing it with learned potentials"}, "values": {"plasma_frequency_eV": 3.28, "rms_fermi_velocity_1e5_m_per_s": 5.92, "resistivity_times_mean_free_path_1e-16_ohm_m2": 28.1, "lowest_plasma_frequency_eV": 2.22, "highest_plasma_frequency_eV": 4.45, "resistivity_times_mean_free_path_along_best_axis_1e-16_ohm_m2": 15.8, "resistivity_times_mean_free_path_along_worst_axis_1e-16_ohm_m2": 64.2}, "ground_state": {"method": "r²SCAN", "program": "dft", "energy_above_hull_meV_per_atom": 0, "magnetic_order": "none"}, "notes_on_the_results": {"notes": ["The plasma frequency is 4.45 eV along b, 2.75 at 5° from the normal to the ab plane and 2.22 at 5° from a, with a root mean square of 3.28. On their own k-mesh, these sums have 0.22 states per eV and atom at the Fermi level.", "The resistivity times λ is 15.8 × 10⁻¹⁶ Ω m² along b, 35.8 at 3° from the normal to the ab plane and 64.2 at 3° from a, with a harmonic mean of 28.1."]}, "run_times": {"this_property": ["r²SCAN single point with band energies, 3 runs (8 atoms, 288 k-points): from 14 s (bands at 140 k-points) to 23 s (bands at 320 k-points) on 16 vCPUs (AMD EPYC), summing to 56 s.", "BoltzTraP2, band interpolation and Boltzmann transport, 2 runs (8 atoms, 5 bands): 4 s (140 irreducible k-points) and 4 s (364 irreducible k-points) on 4 vCPUs (Intel Xeon).", "Together these used 15 vCPU-minutes."]}}